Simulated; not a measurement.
{"formula": "Mn2Ga2Si", "space_group": "P-3m1", "property": "plasma frequency and Fermi velocity", "method": {"name": "r²SCAN", "program": "The DFT code and BoltzTraP2 26.3.1", "known_error": "In our tests on 28 metals, its plasma frequencies missed the measured ones by 13% in the median and were mostly too high, most of all in the magnets Fe and FeSn, at 1.7 and 2.6 times the measured."}, "notes": ["BoltzTraP2 interpolated the bands from 336 irreducible k-points. The sums over the Fermi surface are at 300 K, without spin–orbit coupling. The plasma frequency is Drude's, unscreened. All electrons are taken to have one mean free path λ, which isn't calculated. Correlations that make electrons heavier are left out.", "These are the figures of the magnetic order that is given, and can change much with that order.", "The remaining notes are on the crystal's structure and ground state.", "r²SCAN can give a metal moments that are too large, or that the real one lacks, and can choose the wrong order."], "caution": "The crystal's structure or ground state is in some doubt; see the notes after the results.", "values": {"plasma_frequency_eV": 4.44, "rms_fermi_velocity_1e5_m_per_s": 5.15, "resistivity_times_mean_free_path_1e-16_ohm_m2": 13.9, "lowest_plasma_frequency_eV": 3.52, "highest_plasma_frequency_eV": 4.83, "resistivity_times_mean_free_path_along_best_axis_1e-16_ohm_m2": 11.8, "resistivity_times_mean_free_path_along_worst_axis_1e-16_ohm_m2": 21.1, "spin_polarisation_of_current_percent": 28}, "structure": {"cell": {"a": 4.054, "c": 5.07}, "sites": [["Mn", "2d", "1/3", "2/3", 0.1148], ["Ga", "2d", "1/3", "2/3", 0.6197], ["Si", "1a", 0, 0, 0]], "relaxed_in": "r²SCAN", "starting_structure": "a guess, made by putting other elements into a known structure and scaling its cell"}, "ground_state": {"method": "r²SCAN", "program": "dft", "energy_above_hull_meV_per_atom": 112, "magnetic_order": "ferromagnetic", "kind_of_order_is_decided_in_this_method": false}, "notes_on_the_results": {"notes": ["The plasma frequency is 4.83 eV in the ab plane and 3.52 along c, with a root mean square of 4.44.", "The resistivity times λ is 11.8 × 10⁻¹⁶ Ω m² in the ab plane and 21.1 along c, with a harmonic mean of 13.9.", "The mean plasma frequency is 3.55 eV for the majority spin and 2.66 eV for the minority spin, which add in squares. In these sums the two spins have 0.14 and 0.27 states per eV and atom, with root-mean-square velocities of 7.01 and 3.82 × 10⁵ m/s. With one relaxation time, the current's spin polarisation is 28%, in favour of the majority spin.", "The remaining notes are on the crystal's structure and ground state.", "The magnetic order is undecided, since the lowest states are too close to rank with confidence."]}, "run_times": {"this_property": ["r²SCAN single point with band energies (5 atoms, 1,152 k-points, bands at 131 k-points, spin-polarised): 11 s on 4 vCPUs (AMD EPYC).", "r²SCAN single point with band energies, 2 runs (5 atoms, 1,152 k-points, spin-polarised): 7 s (bands at 336 k-points) and 10 s (bands at 320 k-points) on 16 vCPUs (AMD EPYC).", "BoltzTraP2, band interpolation and Boltzmann transport, 2 runs (5 atoms, 7 bands): 9 s (336 irreducible k-points) and 12 s (131 irreducible k-points) on 4 vCPUs.", "Together these used 6.7 vCPU-minutes."]}}